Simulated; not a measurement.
{"formula": "VMnAs2", "space_group": "Pnnm", "property": "Bader charges", "method": {"name": "r²SCAN, with Bader's analysis of the density", "program": "our DFT code", "known_error": "In our tests on over 100 crystals, our DFT code's and VASP's mean charges of an element differed by 0.01 e in the median, and by about 0.3 e at most, in perchlorates, where our DFT code's match a calculation with all the electrons."}, "notes": ["A Bader charge is not an oxidation state: in a salt it's usually smaller, and in an alloy it also counts how the atoms share the space.", "Our own script averages the atoms' charges, and gives any maximum of the density on a bond between two like atoms of a non-metal or metalloid to those atoms.", "Electrons between the atoms, as in an electride, count as an atom's unless the density has a maximum there.", "The remaining notes are on the crystal's structure and ground state.", "r²SCAN can give a metal moments that are too large, or that the real one lacks, and can choose the wrong order."], "values": {"mean_charges_e": {"V": 1.17, "Mn": 0.88, "As": -1.03}, "mean_basin_volumes_Å3": {"V": 10.9, "Mn": 11.4, "As": 22.8}}, "structure": {"cell": {"a": 5.84, "b": 6.53, "c": 3.563}, "sites": [["V", "2a", 0, 0, 0], ["Mn", "2d", 0, 0.5, 0.5], ["As", "4g", 0.2453, 0.3292, 0]], "relaxed_in": "r²SCAN", "starting_structure": "a guess, made by putting other elements into another crystal's structure, and relaxing or resizing it with learned potentials"}, "ground_state": {"method": "r²SCAN", "program": "our DFT code", "energy_above_hull_meV_per_atom": 9, "magnetic_order": "ferromagnetic"}, "run_times": {"this_property": ["Our DFT code, r²SCAN single point with Bader charges (8 atoms, 660 k-points, spin-polarised): 37 s on 16 vCPUs (AMD EPYC)."]}}